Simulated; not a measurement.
{"material": "P3₁21 GaPO₄(0001) on R-3c AlF₃(0001)", "family": "junctions of semiconductors and insulators", "design": {"substrate": "AlF3", "film": "GaPO4", "fit": 1}, "method": "One abrupt interface between two stoichiometric slabs in vacuum, at 0 K, with the film strained to the substrate. Indices are on the axes of each space group's standard setting. Each crystal was relaxed beforehand in r²SCAN+rVV10 in VASP. The learned potential PET-MAD ranked its faces and endings, and with D3 chose the arrangement, and but for magnetic metals and some other magnets set the film's thinning and inner displacements and each slab's far face, which DFT holds as they are. r²SCAN+rVV10 in our DFT code (PAW, 480 eV, dipole correction) relaxed up to 6 Å on each side of the interface, and the same atoms of each slab alone, for up to three pairs of endings. The values are those of the pair with the highest work of separation less the cost of its two cuts, which is the potential's less what the bare slabs gain in DFT. Band edges are those of the unstrained bulk crystals in HSE06, plus any spin–orbit shift from r²SCAN in VASP, lined up by the atoms' potentials in each slab's middle, and followed to the interface along any field there.", "check_against_measurements": {"summary": "The valence offsets were compared with published measurements on 103 pairs, whatever face was measured, and the conduction offsets on 40, many of them derived from measured gaps. They were 0.91 and 0.93 eV off (root mean square). Half of the valence offsets were within 0.38 eV, but 19 missed by over 1 eV, and the worst by 3.9 eV. Sorted afterwards, those with a face that is said to be made neutral by a partly filled plane, or with a warning of a field, did no better than predicting no change, and those with a gap of over 6 eV were about 1.2 eV off. The work and the dipole are unchecked. About a fifth of the library was added after this comparison: most of its magnets, ordered alloys and semimetals, every crystal of over 24 atoms, and those with Pr, Nd or a noble gas.", "properties": {"valence offset": {"bar": "missed, with a mean error in a change of 0.92 eV, against a bar of 0.35 and 1.76 for predicting no change", "least_change_taken_as_resolved": "0.95 eV"}, "conduction offset": {"bar": "missed, with a mean error in a change of 0.70 eV, against a bar of 0.35 and 1.42 for predicting no change", "least_change_taken_as_resolved": "0.95 eV"}}}, "known_limit": "Our DFT code often warns that a k-mesh, which is shifted off Γ, lacks the crystal's symmetry. For 107 bulk crystals with that warning, the HSE06 gaps were within 0.1 eV of VASP's. Its effect on the slabs is untested.", "warnings": ["Nothing tests how far the two crystals would react in time, or whether this interface could be grown. Other faces, endings or oxygen contents can give very different values."], "caution": "Some of these results are doubtful; see the notes after them.", "substrate": {"formula": "AlF3", "space_group": "R-3c", "lattice_lengths_A": [4.795, 4.795, 12.48], "face": "(0001)", "cells_in_the_ending": 2, "outer_planes_before_relaxing": "F, Al at 1.0 Å, F₅ at 2.1 Å", "on_the_relaxed_bare_face": "each element's outermost atom lies at a depth of 0.0 Å for F and 1.6 Å for Al", "hse06_gap_eV": 10.75, "r2scan_rvv10_gap_without_spin_orbit_coupling_eV": 9.22, "spin_orbit_coupling_included": false, "bare_ionisation_energy_eV": 13.36, "bare_electron_affinity_eV": 2.61}, "film": {"formula": "GaPO4", "space_group": "P3_121", "lattice_lengths_A": [4.842, 4.842, 11.032], "face": "(0001)", "cells_in_the_ending": 2, "outer_planes_before_relaxing": "Ga, O₂ at 0.6 Å, O₂ at 1.4 Å, P₂ at 1.8 Å", "on_the_relaxed_bare_face": "each element's outermost atom lies at a depth of 0.0 Å for O, 1.3 Å for Ga and 1.3 Å for P", "note": "The lattice lengths are the unstrained crystal's, and the bare levels the strained film's.", "hse06_gap_eV": 6.71, "r2scan_rvv10_gap_without_spin_orbit_coupling_eV": 5.38, "spin_orbit_coupling_included": true, "bare_ionisation_energy_eV": 10.46, "bare_electron_affinity_eV": 3.75}, "fit": "2 cells of GaPO₄(0001) on 2 of AlF₃(0001), with [1-210] along [11-20], in 39.8 Å² and 144 atoms; the film is strained by −1.0% and −1.0% in the plane and +0.9% along its normal", "values": {"valence_offset_eV": 2.64, "conduction_offset_eV": -1.39, "work_of_separation_J_per_m2": 2.6, "shortest_distance_across_A": 1.76, "interface_dipole_eV": -0.25, "alignment": "straddling (type I), with the lower conduction edge in GaPO₄ and the higher valence edge in GaPO₄"}, "standard_errors": {}, "definitions": {"valence_offset_eV": "The film's valence edge less the substrate's.", "conduction_offset_eV": "The film's conduction edge less the substrate's.", "work_of_separation_J_per_m2": "The energy to part the interface into two relaxed slabs, with the film still strained.", "shortest_distance_across_A": "The shortest distance between an atom of the substrate and one of the film.", "interface_dipole_eV": "How far joining raises the film's levels against the substrate's, from where a common vacuum level puts them."}, "search": ["the learned potential PET-MAD, with D3's dispersion, relaxed 64 placings of 2 pairs of endings, and has a work of separation of 2.55 J/m² for this one", "AlF₃(0001) is made neutral by a partly filled outer plane, and ends, before relaxing and in 2 cells of its face, in F, Al at 1.0 Å, F₅ at 2.1 Å", "GaPO₄(0001) is made neutral by a partly filled outer plane, and ends, before relaxing and in 2 cells of its face, in Ga, O₂ at 0.6 Å, O₂ at 1.4 Å, P₂ at 1.8 Å", "GaPO₄ is chiral, and the search may have laid it in either hand"], "other_endings": ["in the same DFT with AlF₃ ending in F₃, Al₂ at 1.0 Å, F₆ at 2.1 Å, which ranks 1.11 J/m² behind: valence offset +3.71 eV, conduction offset −0.33 eV, dipole −0.29 eV and work of separation 1.54 J/m², with a bare ionisation energy of 14.46 eV for AlF₃ and O–Al nearest across (its joined cell's furthest atom, of Ga, moved 1.49 Å; less sure, for a rearranged joined cell and a rearranged bare slab)"], "bonding": "shortest distance across 1.76 Å (O–Al, the film's atom first); contacts within 1.17 times their covalent radii and 0.7 Å of both atoms' shortest: O–Al 5.0 per nm² at 1.76–1.79 Å, Ga–F 7.5 per nm² at 1.87–1.94 Å", "structure": {"cell_A": [[-2.398, 4.153, 0.0], [-7.193, -4.153, 0.0], [0.0, 0.0, 56.0]], "symbols": "F Al F F F F F Al Al F F F F F F Al Al F F F F F F Al Al F F F F F F Al Al F F F F F F Al Al F F F F F F Al Al F F F F F F Al Al F F F F F F Al Al F F F F F Al F Ga O O O O P P O O O O Ga Ga O O O O P P O O O O Ga Ga O O O O P P O O O O Ga Ga O O O O P P O O O O Ga Ga O O O O P P O O O O Ga Ga O O O O P P O O O O Ga", "substrate_atoms": 72, "positions_from_the_learned_potential_A": [[-2.37, 1.57, 6.93], [-2.34, 1.44, 8.55], [-3.86, 1.64, 9.32], [-1.7, 0.05, 9.31], [-3.75, -1.42, 9.28], [-6.4, -2.19, 9.21], [-8.69, -1.43, 9.36], [-2.48, -1.36, 10.35], [-7.21, -1.46, 10.46], [-3.3, -0.19, 11.47], [-5.31, 1.41, 11.43], [-3.36, 3.02, 11.4], [-8.12, -0.23, 11.39], [-7.75, -2.79, 11.46], [-5.76, -1.04, 11.39], [-4.79, 0.04, 12.46], [-2.41, 4.12, 12.47], [-1.44, 0.24, 13.53], [-1.88, 2.75, 13.49], [-3.85, 1.14, 13.53], [-6.24, 0.28, 13.51], [-4.33, -1.38, 13.49], [-6.24, -3.06, 13.5], [-2.4, 1.38, 14.55], [-7.19, 1.38, 14.55], [-3.35, 2.5, 15.59], [-2.88, -0.0, 15.59], [-0.96, 1.66, 15.59], [-5.75, -1.66, 15.59], [-7.68, -0.0, 15.59], [-5.75, 1.66, 15.59], [-4.8, 2.77, 16.63], [-7.19, -1.38, 16.63], [-8.63, -1.11, 17.67], [-6.71, -2.77, 17.67], [-1.44, -0.27, 17.67], [-3.84, -1.11, 17.67], [-4.31, 1.38, 17.67], [-6.24, -0.27, 17.67], [-2.4, 4.15, 18.71], [-4.8, -0.0, 18.71], [-0.96, 1.11, 19.75], [-2.88, 2.77, 19.75], [-8.15, 0.27, 19.75], [-5.75, 1.11, 19.75], [-5.28, -1.38, 19.75], [-3.35, 0.27, 19.75], [-2.4, 1.38, 20.79], [-7.19, 1.38, 20.79], [-6.25, -2.5, 21.83], [-6.71, -0.0, 21.84], [-1.45, 2.51, 21.85], [-3.84, 1.65, 21.83], [-1.91, -0.01, 21.84], [-3.85, -1.65, 21.85], [-7.19, -1.39, 22.89], [-4.8, 2.77, 22.88], [-8.12, -0.27, 23.97], [-7.69, -2.79, 23.92], [-5.73, -1.12, 23.9], [-3.32, -0.24, 23.94], [-5.28, 1.38, 23.91], [-3.35, 3.03, 23.92], [-2.4, 4.14, 24.98], [-4.78, -0.01, 24.95], [-4.27, -1.42, 25.95], [-6.34, -2.96, 26.03], [-1.4, 0.28, 26.06], [-1.95, 2.72, 25.99], [-6.18, 0.21, 26.03], [-2.47, 1.29, 27.06], [-3.91, 1.19, 26.04], [-1.67, 0.39, 47.82], [-5.18, 1.27, 49.07], [-7.5, -3.0, 48.81], [-2.98, 1.66, 47.84], [-5.32, -2.13, 47.65], [-4.55, 1.49, 47.79], [-6.77, -2.35, 47.58], [-2.54, -1.13, 47.18], [-7.58, -1.12, 47.13], [-4.9, 0.62, 46.56], [-7.35, -3.5, 46.5], [-4.02, -0.85, 45.94], [-8.73, -0.74, 45.78], [-4.97, -2.14, 45.12], [-2.54, 2.05, 45.13], [-3.03, -0.24, 44.42], [-7.81, -0.28, 44.28], [-2.44, 1.08, 43.92], [-7.23, 1.08, 43.92], [-5.76, 0.88, 43.53], [-0.97, 0.88, 43.53], [-3.17, 1.71, 42.73], [-5.57, -2.45, 42.73], [-4.84, 1.48, 42.06], [-7.24, -2.67, 42.06], [-3.08, -1.1, 41.42], [-7.88, -1.1, 41.42], [-4.89, 0.39, 40.6], [-7.29, -3.77, 40.6], [-3.98, -0.78, 40.21], [-8.77, -0.78, 40.21], [-4.89, -1.95, 39.83], [-2.5, 2.2, 39.83], [-3.08, -0.47, 39.01], [-7.88, -0.47, 39.01], [-2.45, 1.1, 38.36], [-7.24, 1.1, 38.36], [-5.57, 0.88, 37.7], [-0.78, 0.88, 37.7], [-3.37, 1.71, 36.9], [-5.76, -2.44, 36.9], [-4.84, 1.5, 36.51], [-7.23, -2.65, 36.51], [-3.04, -1.29, 36.14], [-7.84, -1.29, 36.14], [-4.97, 0.6, 35.28], [-7.36, -3.55, 35.28], [-3.97, -0.78, 34.65], [-8.77, -0.78, 34.65], [-4.97, -2.16, 34.02], [-2.58, 1.99, 34.02], [-3.04, -0.28, 33.16], [-7.83, -0.28, 33.16], [-2.45, 1.09, 32.78], [-7.25, 1.09, 32.78], [-5.78, 0.89, 32.38], [-0.99, 0.87, 32.37], [-3.17, 1.73, 31.59], [-5.57, -2.44, 31.58], [-4.86, 1.56, 30.95], [-7.26, -2.66, 30.93], [-3.09, -1.01, 30.35], [-7.97, -1.1, 30.36], [-4.85, 0.51, 29.45], [-7.23, -3.68, 29.41], [-3.87, -0.62, 29.08], [-8.68, -0.69, 29.06], [-4.71, -1.81, 28.59], [-2.31, 2.3, 28.49], [-2.91, -0.17, 28.0], [-7.65, -0.27, 28.03], [-7.24, 1.29, 27.12]], "relaxed_positions_A": [[-2.37, 1.57, 6.93], [-2.34, 1.44, 8.55], [-3.86, 1.64, 9.32], [-1.7, 0.05, 9.31], [-3.75, -1.42, 9.28], [-6.4, -2.19, 9.21], [-8.69, -1.43, 9.36], [-2.48, -1.36, 10.35], [-7.21, -1.46, 10.46], [-3.3, -0.19, 11.47], [-5.31, 1.41, 11.43], [-3.36, 3.02, 11.4], [-8.12, -0.23, 11.39], [-7.75, -2.79, 11.46], [-5.76, -1.04, 11.39], [-4.79, 0.04, 12.46], [-2.41, 4.12, 12.47], [-1.44, 0.24, 13.53], [-1.88, 2.75, 13.49], [-3.85, 1.14, 13.53], [-6.24, 0.28, 13.51], [-4.33, -1.38, 13.49], [-6.24, -3.06, 13.5], [-2.4, 1.38, 14.55], [-7.19, 1.38, 14.55], [-3.35, 2.5, 15.59], [-2.88, 0.0, 15.59], [-0.96, 1.66, 15.59], [-5.75, -1.66, 15.59], [-7.68, 0.0, 15.59], [-5.75, 1.66, 15.59], [-4.8, 2.77, 16.63], [-7.19, -1.38, 16.63], [-8.63, -1.11, 17.67], [-6.71, -2.77, 17.67], [-1.44, -0.27, 17.67], [-3.84, -1.11, 17.67], [-4.31, 1.38, 17.67], [-6.24, -0.27, 17.67], [-2.4, 4.15, 18.71], [-4.8, 0.0, 18.71], [-0.96, 1.11, 19.75], [-2.88, 2.77, 19.75], [-8.15, 0.27, 19.75], [-5.75, 1.11, 19.75], [-5.28, -1.38, 19.75], [-3.35, 0.27, 19.75], [-2.4, 1.38, 20.79], [-7.19, 1.38, 20.79], [-6.24, -2.5, 21.83], [-6.72, -0.0, 21.84], [-1.45, 2.5, 21.85], [-3.84, 1.65, 21.83], [-1.91, -0.01, 21.83], [-3.84, -1.66, 21.85], [-7.19, -1.39, 22.88], [-4.79, 2.76, 22.88], [-8.13, -0.27, 23.95], [-7.68, -2.79, 23.91], [-5.74, -1.12, 23.9], [-3.33, -0.25, 23.92], [-5.28, 1.37, 23.91], [-3.36, 3.04, 23.92], [-2.39, 4.13, 24.97], [-4.77, -0.03, 24.95], [-4.25, -1.42, 25.95], [-6.32, -2.97, 26.01], [-1.39, 0.28, 26.07], [-1.94, 2.71, 25.98], [-6.17, 0.21, 26.04], [-2.47, 1.29, 27.05], [-3.9, 1.19, 26.01], [-1.69, 0.4, 47.79], [-5.2, 1.28, 49.04], [-7.52, -3.0, 48.78], [-3.0, 1.66, 47.81], [-5.33, -2.13, 47.62], [-4.56, 1.5, 47.76], [-6.78, -2.34, 47.55], [-2.55, -1.13, 47.15], [-7.59, -1.11, 47.1], [-4.92, 0.62, 46.53], [-7.36, -3.5, 46.47], [-4.04, -0.84, 45.91], [-8.75, -0.74, 45.75], [-4.99, -2.13, 45.09], [-2.56, 2.05, 45.1], [-3.05, -0.24, 44.39], [-7.83, -0.27, 44.25], [-2.45, 1.09, 43.89], [-7.25, 1.09, 43.89], [-5.78, 0.89, 43.5], [-0.98, 0.89, 43.5], [-3.19, 1.71, 42.7], [-5.59, -2.44, 42.7], [-4.86, 1.49, 42.03], [-7.26, -2.66, 42.03], [-3.1, -1.09, 41.39], [-7.89, -1.09, 41.39], [-4.91, 0.39, 40.57], [-7.31, -3.76, 40.57], [-3.99, -0.78, 40.18], [-8.79, -0.78, 40.18], [-4.91, -1.94, 39.8], [-2.51, 2.21, 39.8], [-3.1, -0.46, 38.98], [-7.89, -0.46, 38.98], [-2.46, 1.11, 38.33], [-7.26, 1.11, 38.33], [-5.59, 0.89, 37.67], [-0.79, 0.89, 37.67], [-3.38, 1.72, 36.87], [-5.78, -2.44, 36.87], [-4.85, 1.51, 36.48], [-7.25, -2.64, 36.48], [-3.06, -1.29, 36.11], [-7.86, -1.29, 36.11], [-4.98, 0.6, 35.25], [-7.38, -3.55, 35.25], [-3.99, -0.78, 34.62], [-8.79, -0.78, 34.62], [-4.99, -2.16, 33.99], [-2.59, 2.0, 33.99], [-3.05, -0.27, 33.13], [-7.85, -0.27, 33.13], [-2.46, 1.1, 32.76], [-7.26, 1.1, 32.75], [-5.79, 0.88, 32.35], [-1.0, 0.86, 32.35], [-3.18, 1.74, 31.56], [-5.58, -2.42, 31.55], [-4.87, 1.57, 30.94], [-7.26, -2.66, 30.91], [-3.11, -0.99, 30.34], [-7.96, -1.09, 30.34], [-4.86, 0.53, 29.42], [-7.25, -3.69, 29.39], [-3.88, -0.6, 29.07], [-8.68, -0.69, 29.05], [-4.73, -1.79, 28.58], [-2.31, 2.31, 28.47], [-2.92, -0.17, 27.97], [-7.65, -0.26, 28.01], [-7.23, 1.29, 27.13]], "largest_force_eV_per_A": 0.194}, "notes_on_the_results": {"warnings": ["AlF₃'s bare levels, and so the dipole, are those of its partly filled plane, and may be far from a real surface's. So may the line-up, where the crystals hardly bond.", "GaPO₄'s bare levels, and so the dipole, are those of its partly filled plane, and may be far from a real surface's. So may the line-up, where the crystals hardly bond.", "The joined cell has rearranged, moving an atom of F in AlF₃ by 2.5 Å, and another search could end elsewhere.", "The crystals have begun to react or mix, and the values include that. These atoms have lost at least half of their shortest bonds to their own crystal, and are bonded to the other: 1 F of AlF₃ (from Al to Ga).", "Alone, the slab of AlF₃ has rearranged, moving an atom of F by 1.5 Å. Its bare levels are that slab's, and the work is measured against it.", "Alone, the slab of GaPO₄ has rearranged, moving an atom of Ga by 1.9 Å. Its bare levels are that slab's, and the work is measured against it."]}, "run_times": ["structure search with the learned potential PET-MAD and D3 (144 atoms): 633 s on 16 vCPUs (Intel Xeon).", "r²SCAN+rVV10 potentials and edges of a bulk crystal in our DFT code, 2 runs (8 to 18 atoms): 9 to 11 s each on 16 vCPUs (AMD EPYC).", "HSE06 band edges of a bulk crystal in our DFT code, 2 runs (8 to 18 atoms): 10 to 16 s each on 16 vCPUs (AMD EPYC, Intel Xeon).", "r²SCAN+rVV10 relaxation of a slab in our DFT code, 5 runs (72 to 144 atoms): 65 to 858 s each on 16 vCPUs (AMD EPYC).", "r²SCAN+rVV10 single point of a slab in our DFT code, 5 runs (72 to 144 atoms): 66 to 246 s each on 16 vCPUs (AMD EPYC, Intel Xeon)."]}